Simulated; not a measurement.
{"formula": "LaMnB4", "space_group": "Pbam", "property": "Bader charges", "method": {"name": "r²SCAN, with Bader's analysis of the density", "program": "our DFT code", "known_error": "In our tests on over 100 crystals, our DFT code's and VASP's mean charges of an element differed by 0.01 e in the median, and by about 0.3 e at most, in perchlorates, where our DFT code's match a calculation with all the electrons."}, "notes": ["Sites are numbered by element in the order of the structure's list, and are given only where an element's atoms differ by 0.05 e or more.", "A Bader charge is not an oxidation state: in a salt it's usually smaller, and in an alloy it also counts how the atoms share the space.", "Our own script averages the atoms' charges, and gives any maximum of the density on a bond between two like atoms of a non-metal or metalloid to those atoms.", "Electrons between the atoms, as in an electride, count as an atom's unless the density has a maximum there.", "The remaining notes are on the crystal's structure and ground state.", "r²SCAN can give a metal moments that are too large, or that the real one lacks, and can choose the wrong order."], "caution": "The crystal's structure or ground state is in some doubt; see the notes after the results.", "values": {"mean_charges_e": {"La": 1.56, "Mn": 0.75, "B": -0.58}, "charges_of_unlike_sites_e": {"B1": -0.61, "B2": -0.55, "B3": -0.57, "B4": -0.59}, "mean_basin_volumes_Å3": {"La": 17.6, "Mn": 10.4, "B": 9.5}}, "structure": {"cell": {"a": 6.136, "b": 11.931, "c": 3.61}, "sites": [["La", "4g", 0.1246, 0.152, 0], ["Mn", "4g", 0.1307, 0.4153, 0], ["B", "4h", 0.0196, 0.685, 0.5], ["B", "4h", 0.1103, 0.5448, 0.5], ["B", "4h", 0.1443, 0.9667, 0.5], ["B", "4h", 0.224, 0.8194, 0.5]], "relaxed_in": "r²SCAN", "starting_structure": "a guess, made by putting other elements into another crystal's structure, and relaxing or resizing it with learned potentials"}, "ground_state": {"method": "r²SCAN", "program": "our DFT code", "energy_above_hull_meV_per_atom": 97, "magnetic_order": "antiferromagnetic"}, "notes_on_the_results": {"notes": ["The remaining notes are on the crystal's structure and ground state.", "In its magnetic order, a distortion strains the crystal by up to 0.3% and shifts atoms by up to 0.02 Å, which is averaged out in the structure that is given."]}, "run_times": {"this_property": ["Our DFT code, r²SCAN single point with Bader charges (48 atoms, 192 k-points, spin-polarised): 6.0 min on 16 vCPUs (Intel Xeon)."]}}